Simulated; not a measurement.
{"formula": "La4P3O4", "space_group": "Amm2", "property": "plasma frequency and Fermi velocity", "method": {"name": "r²SCAN", "program": "The DFT code and BoltzTraP2 26.3.1", "known_error": "In our tests on 28 metals, its plasma frequencies missed the measured ones by 13% in the median and were mostly too high, most of all in the magnets Fe and FeSn, at 1.7 and 2.6 times the measured."}, "notes": ["BoltzTraP2 interpolated the bands from 430 irreducible k-points. The sums over the Fermi surface are at 300 K, without spin–orbit coupling. The plasma frequency is Drude's, unscreened. All electrons are taken to have one mean free path λ, which isn't calculated. Correlations that make electrons heavier are left out."], "caution": "Some of these results are doubtful; see the notes after them.", "values": {"plasma_frequency_eV": 1.57, "rms_fermi_velocity_1e5_m_per_s": 5.34, "resistivity_times_mean_free_path_1e-16_ohm_m2": 106, "lowest_plasma_frequency_eV": 0.21, "highest_plasma_frequency_eV": 2.69, "resistivity_times_mean_free_path_along_best_axis_1e-16_ohm_m2": 36.2, "resistivity_times_mean_free_path_along_worst_axis_1e-16_ohm_m2": null}, "structure": {"cell": {"a": 8.112, "b": 4.097, "c": 13.651}, "sites": [["La", "2a", 0, 0, 0], ["La", "2b", 0.5, 0, 0.0102], ["La", "4c", 0.2398, 0, 0.6841], ["P", "2a", 0, 0, 0.3044], ["P", "4c", 0.2389, 0, 0.3745], ["O", "2a", 0, 0, 0.5901], ["O", "2b", 0.5, 0, 0.6017], ["O", "4c", 0.2522, 0, 0.0973]], "relaxed_in": "r²SCAN", "starting_structure": "a guess, made by putting other elements into another crystal's structure, and relaxing or resizing it with learned potentials"}, "ground_state": {"method": "r²SCAN", "program": "dft", "energy_above_hull_meV_per_atom": 0, "magnetic_order": "none"}, "notes_on_the_results": {"notes": ["The plasma frequency is 2.69 eV along b, 0.40 along a and 0.21 along c, with a root mean square of 1.57. On their own k-mesh, these sums have 0.069 states per eV and atom at the Fermi level.", "The resistivity times λ is 36.2 × 10⁻¹⁶ Ω m² along b, 1600 along a and 5800 along c, with a harmonic mean of 106. A product of over 999 isn't given as a value, since it is only rough, and the k-mesh's noise can make it far too low.", "Its free electrons move almost only along one direction. Such a metal often opens a gap by a Peierls distortion, which needs a larger cell or less symmetry than the relaxation allows."]}, "run_times": {"this_property": ["r²SCAN single point with band energies, 5 runs (11 atoms, 240 k-points): from 20 s (bands at 81 k-points) to 38 s (bands at 320 k-points) on 16 vCPUs (AMD EPYC), summing to 2.4 min.", "BoltzTraP2, band interpolation and Boltzmann transport, 3 runs (11 atoms, 1 band): from 2 s (81 irreducible k-points) to 3 s (430 irreducible k-points) on 4 vCPUs (AMD EPYC), summing to 7 s.", "Together these used 38 vCPU-minutes."]}}